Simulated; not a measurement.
{"series": "The 180° wall on (21-30), an IDB* with a kink every 2½ cells, whose step moves those kinks, in AlN, with Mg in place of Al, with a charge of −1, at (0.333, 0.667, 0) of the non-polar parent's cell", "what_changes": "the biaxial strain", "about": "These values are gathered from the members' own records, and the series may have further members that aren't given here. A pair of members is compared in the methods that have both. The methods disagree on it if two put it in opposite orders, each by more than any stated margin, and it's otherwise too close to tell if one is within that margin. Signs are counted likewise. A percentage is null where the mean size is within the margin. Agreement between methods doesn't show that they're right.", "quantities": [{"quantity": "the defect's binding energy to the wall, in eV", "methods_and_checks": ["Plane-wave PAW DFT at 0 K in the DFT code. The structures are r²SCAN+rVV10's, and the other methods are single points on those, scaled to their own lattices. No measured binding energy was found. In cells of 1.5 to 2.25 times the area, those of 54 cases in wurtzites changed on average by 7% of their mean size (one more took another form), three in PbTiO₃ by 27% and nine in HfO₂ by 23%."], "members": [{"member": "−2%", "note": "The lowest place is at an end of the range, so a deeper one may lie beyond it.", "r²SCAN+rVV10": 0.05, "r²SCAN": 0.05, "PBEsol": 0.043, "LDA": 0.043, "HSE06": 0.048}, {"member": "0%", "r²SCAN+rVV10": 0.069, "r²SCAN": 0.064, "PBEsol": 0.073, "LDA": 0.077, "HSE06": 0.069}, {"member": "+2%", "r²SCAN+rVV10": 0.099, "r²SCAN": 0.094, "PBEsol": 0.102, "LDA": 0.107, "HSE06": 0.099}, {"member": "+4%", "r²SCAN+rVV10": 0.124, "r²SCAN": 0.119, "PBEsol": 0.125, "LDA": 0.13, "HSE06": 0.123}], "agreement": {"margin": 0.02, "all methods": {"on_each_member's_sign": {"agree": 4, "disagree": 0}, "on_each_pair's_order": {"agree": 5, "disagree": 0, "too_close_to_tell": 1}}, "r²SCAN against r²SCAN+rVV10": {"on_each_member's_sign": {"agree": 4, "disagree": 0}, "on_each_pair's_order": {"agree": 5, "disagree": 0, "too_close_to_tell": 1}, "mean_difference": -0.00375, "mean_absolute_difference_as_percent_of_the_mean_size": 4.4, "mean_absolute_difference_in_changes_between_members_as_percent_of_their_mean_size": 6.0}, "PBEsol against r²SCAN+rVV10": {"on_each_member's_sign": {"agree": 4, "disagree": 0}, "on_each_pair's_order": {"agree": 5, "disagree": 0, "too_close_to_tell": 1}, "mean_difference": 0.00025, "mean_absolute_difference_as_percent_of_the_mean_size": 4.4, "mean_absolute_difference_in_changes_between_members_as_percent_of_their_mean_size": 13.9}, "LDA against r²SCAN+rVV10": {"on_each_member's_sign": {"agree": 4, "disagree": 0}, "on_each_pair's_order": {"agree": 5, "disagree": 0, "too_close_to_tell": 1}, "mean_difference": 0.00375, "mean_absolute_difference_as_percent_of_the_mean_size": 8.5, "mean_absolute_difference_in_changes_between_members_as_percent_of_their_mean_size": 18.7}, "HSE06 against r²SCAN+rVV10": {"on_each_member's_sign": {"agree": 4, "disagree": 0}, "on_each_pair's_order": {"agree": 5, "disagree": 0, "too_close_to_tell": 1}, "mean_difference": -0.00075, "mean_absolute_difference_as_percent_of_the_mean_size": 0.9, "mean_absolute_difference_in_changes_between_members_as_percent_of_their_mean_size": 2.8}}}, {"quantity": "the barrier of the step through the defect, as the mean of its two directions, less the clean wall's, in eV", "methods_and_checks": ["Plane-wave PAW DFT at 0 K in the DFT code. The structures are r²SCAN+rVV10's, and the other methods are single points on those, scaled to their own lattices. These barriers are for a periodic cell, and none has been checked against a measurement. In AlN eight defects' effects on one changed by 100% of their mean size, on average, in a cell of twice the area."], "members": [{"member": "−2%", "note": "The lowest place is at an end of the range, so a deeper one may lie beyond it.", "r²SCAN+rVV10": -0.11, "r²SCAN": -0.103, "PBEsol": -0.098, "LDA": -0.109, "HSE06": -0.101}, {"member": "0%", "r²SCAN+rVV10": -0.117, "r²SCAN": -0.111, "PBEsol": -0.103, "LDA": -0.113, "HSE06": -0.107}, {"member": "+2%", "r²SCAN+rVV10": -0.123, "r²SCAN": -0.117, "PBEsol": -0.107, "LDA": -0.117, "HSE06": -0.113}, {"member": "+4%", "r²SCAN+rVV10": -0.125, "r²SCAN": -0.121, "PBEsol": -0.108, "LDA": -0.117, "HSE06": -0.115}], "agreement": {"margin": 0.02, "all methods": {"on_each_member's_sign": {"agree": 4, "disagree": 0}, "on_each_pair's_order": {"agree": 0, "disagree": 0, "too_close_to_tell": 6}}, "r²SCAN against r²SCAN+rVV10": {"on_each_member's_sign": {"agree": 4, "disagree": 0}, "on_each_pair's_order": {"agree": 0, "disagree": 0, "too_close_to_tell": 6}, "mean_difference": 0.00575, "mean_absolute_difference_as_percent_of_the_mean_size": 4.8, "mean_absolute_difference_in_changes_between_members_as_percent_of_their_mean_size": null}, "PBEsol against r²SCAN+rVV10": {"on_each_member's_sign": {"agree": 4, "disagree": 0}, "on_each_pair's_order": {"agree": 0, "disagree": 0, "too_close_to_tell": 6}, "mean_difference": 0.0148, "mean_absolute_difference_as_percent_of_the_mean_size": 12.4, "mean_absolute_difference_in_changes_between_members_as_percent_of_their_mean_size": null}, "LDA against r²SCAN+rVV10": {"on_each_member's_sign": {"agree": 4, "disagree": 0}, "on_each_pair's_order": {"agree": 0, "disagree": 0, "too_close_to_tell": 6}, "mean_difference": 0.00475, "mean_absolute_difference_as_percent_of_the_mean_size": 4.0, "mean_absolute_difference_in_changes_between_members_as_percent_of_their_mean_size": null}, "HSE06 against r²SCAN+rVV10": {"on_each_member's_sign": {"agree": 4, "disagree": 0}, "on_each_pair's_order": {"agree": 0, "disagree": 0, "too_close_to_tell": 6}, "mean_difference": 0.00975, "mean_absolute_difference_as_percent_of_the_mean_size": 8.2, "mean_absolute_difference_in_changes_between_members_as_percent_of_their_mean_size": null}}}, {"quantity": "the highest climb to pass the defect, in the harder direction, less the clean wall's barrier, in eV", "methods_and_checks": ["Plane-wave PAW DFT at 0 K in the DFT code. The structures are r²SCAN+rVV10's, and the other methods are single points on those, scaled to their own lattices. These barriers are for a periodic cell, and none has been checked against a measurement. In AlN eight defects' effects on one changed by 100% of their mean size, on average, in a cell of twice the area."], "members": [{"member": "−2%", "note": "The lowest place is at an end of the range, so a deeper one may lie beyond it.", "r²SCAN+rVV10": 0.213, "r²SCAN": 0.216, "PBEsol": 0.197, "LDA": 0.193, "HSE06": 0.211}, {"member": "0%", "r²SCAN+rVV10": 0.156, "r²SCAN": 0.152, "PBEsol": 0.158, "LDA": 0.162, "HSE06": 0.158}, {"member": "+2%", "r²SCAN+rVV10": 0.171, "r²SCAN": 0.165, "PBEsol": 0.17, "LDA": 0.175, "HSE06": 0.17}, {"member": "+4%", "r²SCAN+rVV10": 0.18, "r²SCAN": 0.175, "PBEsol": 0.177, "LDA": 0.181, "HSE06": 0.179}], "agreement": {"margin": 0.02, "all methods": {"on_each_member's_sign": {"agree": 4, "disagree": 0}, "on_each_pair's_order": {"agree": 1, "disagree": 0, "too_close_to_tell": 5}}, "r²SCAN against r²SCAN+rVV10": {"on_each_member's_sign": {"agree": 4, "disagree": 0}, "on_each_pair's_order": {"agree": 4, "disagree": 0, "too_close_to_tell": 2}, "mean_difference": -0.003, "mean_absolute_difference_as_percent_of_the_mean_size": 2.5, "mean_absolute_difference_in_changes_between_members_as_percent_of_their_mean_size": 15.6}, "PBEsol against r²SCAN+rVV10": {"on_each_member's_sign": {"agree": 4, "disagree": 0}, "on_each_pair's_order": {"agree": 2, "disagree": 0, "too_close_to_tell": 4}, "mean_difference": -0.0045, "mean_absolute_difference_as_percent_of_the_mean_size": 3.1, "mean_absolute_difference_in_changes_between_members_as_percent_of_their_mean_size": 31.1}, "LDA against r²SCAN+rVV10": {"on_each_member's_sign": {"agree": 4, "disagree": 0}, "on_each_pair's_order": {"agree": 1, "disagree": 0, "too_close_to_tell": 5}, "mean_difference": -0.00225, "mean_absolute_difference_as_percent_of_the_mean_size": 4.3, "mean_absolute_difference_in_changes_between_members_as_percent_of_their_mean_size": 45.0}, "HSE06 against r²SCAN+rVV10": {"on_each_member's_sign": {"agree": 4, "disagree": 0}, "on_each_pair's_order": {"agree": 4, "disagree": 0, "too_close_to_tell": 2}, "mean_difference": -0.0005, "mean_absolute_difference_as_percent_of_the_mean_size": 0.8, "mean_absolute_difference_in_changes_between_members_as_percent_of_their_mean_size": 6.7}}}]}